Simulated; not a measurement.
{"property": "nucleation of a metal on a surface: a small cluster, flat against heaped", "metal": "Rh", "atoms": 3, "substrate": "Ir(111)", "series": ["Rh clusters on Ir(111), by the number of atoms", "Clusters of 3 atoms on Ir(111), by the metal", "Clusters of 3 Rh atoms, by the substrate"], "slab": "The slab was cut from the bulk crystal, and its lowest 32 atoms are held. Its cell has 64 atoms.", "method": "Plane-wave PAW DFT, with a dipole correction, a 3×3 k-mesh and 0.15 eV of Gaussian smearing, from which the energies are extrapolated to none. r²SCAN+rVV10 (cutoff 570 eV) chose the structures. RPBE (420 eV) and PBEsol (420 eV) relaxed those again wherever they give a value, with no wider search. Each of these has its own lattice constant. In the DFT code each final energy had a search for lower electronic states with collinear spins, which doesn't try every magnetic order. There is no spin–orbit, zero-point or thermal term, and no vibrations were calculated. The free atom is in each method's lowest state, which needn't be the real atom's.", "search": "The learned potentials PET-MAD-S v1.6.0 and PET-OMat-S v1.0.0 (with D3) relaxed 200 random, grown and altered starts, and any that split or came within 4.3 Å of its periodic image was dropped. r²SCAN+rVV10 at 450 eV on a 2×2 k-mesh shifted off Γ began to relax 10 of their low structures, and went on with 5, of which 2 had the full settings. A potential also chose some of the relaxations' steps, but every structure here ends on DFT's own forces (at most 0.06 eV/Å, or 0.08 in the other relaxed methods).", "definitions": "A cluster is heaped if an atom sits on top of others, or stands over 1.2 Å above one and clearly further from the slab, so an upright one counts. Any other is called flat, and can be tilted, puckered or even three-dimensional. Either may be a saddle. One under which a bond of the slab has parted counts apart, as reacted. Reactions, alloying and defects weren't searched for. But for their difference, the energies are of the lower of flat and heaped, and a positive binding is a gain.", "known_errors": "This method missed our own marks against measurements. In r²SCAN+rVV10, dimers' binding on metals had a median error of 47% (0.09 eV; always guessing the measured median gives 34%), too strong in 6 of 14, with the right sign in 10 of 11 changes over 0.1 eV. Lone atoms' binding, nearly all on metals, had a median error of 26% (0.53 eV; always guessing the measured median gives 15%), too strong in 21 of 26, with the right sign in 48 of 62 changes over 0.1 eV. Whether the flat cluster of six is the lower gave the observed wetting in 50 of 59 pairs, and wrongly said 'wets' in 9 and 'does not wet' in 0, while guessing that metals alone are wetted gets 50. No nitride, silica or passivated face was among these. A search of twice the effort from another seed, on 25 random pairs of this sort, ended over 0.1 eV lower for 8 of 129 structures and as much higher for 1 (by at most 1.2 eV, or 11% of that one's binding against free atoms). It found 6 forms that the first hadn't, and missed 3. With a denser mesh (and a metal one layer thicker) or a wider sheet, the binding per atom of 12 clusters of four against free atoms moved by at most 0.09 eV (2%). Heaped less flat moved by at most 0.11 eV (10% of its mean size), but for one case whose new search missed the lowest heap, by 2.0 eV.", "energies_eV": {"heaped less flat, for the whole cluster (positive if flat is lower)": {"r²SCAN+rVV10": 2.16, "RPBE": 1.64, "PBEsol": 1.94}, "binding per atom, against lone adatoms": {"r²SCAN+rVV10": 0.49, "RPBE": 0.32, "PBEsol": 0.42}, "binding of the last atom, against a lone adatom": {"r²SCAN+rVV10": 0.92, "RPBE": 0.61, "PBEsol": 0.78}, "energy per atom over the bulk metal": {"r²SCAN+rVV10": 0.81, "RPBE": 0.69, "PBEsol": 0.98}, "binding per atom, against free atoms": {"r²SCAN+rVV10": 4.98, "RPBE": 4.3, "PBEsol": 5.69}}, "agreement_on_the_sign": {"heaped less flat, for the whole cluster (positive if flat is lower)": "all 3 methods agree", "binding per atom, against lone adatoms": "all 3 methods agree"}, "structures_in_r²SCAN+rVV10": {"surface_cell_ang": [[10.84, 0.0], [5.42, 9.39]], "flat": {"shape": "planar", "raised_atoms": 0, "distances_between_neighbours_ang": [2.59, 2.59, 2.6], "each_atom's_nearest_in_the_slab_ang": ["Ir 2.57, Ir 2.57, Ir 2.64", "Ir 2.57, Ir 2.57, Ir 2.64", "Ir 2.57, Ir 2.57, Ir 2.64"], "heights_over_the_clean_slab's_highest_atom_but_H_ang": [2.09, 2.09, 2.09], "largest_move_of_a_slab_atom_but_H_ang": 0.09, "bader_charge_e": 0.24, "atoms'_Hirshfeld_moments_muB": [1.1, 1.1, 1.1], "moment_of_the_cell_muB": 4.3, "work_function_eV": 4.56, "binding_within_the_cluster_lifted_off_and_frozen_eV": 5.23, "binding_of_that_frozen_cluster_to_the_slab_eV": 9.71, "distance_to_its_periodic_image_ang": 8.2, "atoms_from_its_middle_ang": ["Rh 1.30 -0.75 0.00", "Rh -1.30 -0.75 0.00", "Rh 0.00 1.50 0.00"], "nearest_slab_atoms_ang": ["Ir 1.41 0.81 -2.04", "Ir 0.00 -1.63 -2.03", "Ir -1.42 0.81 -2.03", "Ir 0.00 3.15 -2.06", "Ir 2.73 -1.58 -2.06", "Ir -2.73 -1.58 -2.06"]}, "heaped": {"shape": "planar", "raised_atoms": 1, "distances_between_neighbours_ang": [2.31, 2.32], "each_atom's_nearest_in_the_slab_ang": ["Ir 2.47, Ir 2.47, Ir 2.61", "Ir 2.46, Ir 2.47, Ir 2.67", "Ir 3.25"], "heights_over_the_clean_slab's_highest_atom_but_H_ang": [1.96, 2.0, 3.35], "largest_move_of_a_slab_atom_but_H_ang": 0.1, "bader_charge_e": 0.17, "atoms'_Hirshfeld_moments_muB": [0.3, 0.3, 0.7], "moment_of_the_cell_muB": 1.4, "work_function_eV": 4.56, "binding_within_the_cluster_lifted_off_and_frozen_eV": 4.77, "binding_of_that_frozen_cluster_to_the_slab_eV": 8.0, "distance_to_its_periodic_image_ang": 7.8, "atoms_from_its_middle_ang": ["Rh 0.00 1.85 -0.48", "Rh 0.00 -1.87 -0.44", "Rh 0.01 0.02 0.92"], "nearest_slab_atoms_ang": ["Ir 1.43 -2.30 -2.40", "Ir -1.44 -2.30 -2.40", "Ir 1.44 2.43 -2.40", "Ir -1.45 2.43 -2.40", "Ir 0.00 0.01 -2.33"]}}, "lone_adatom": {"binding_against_the_free_atom_eV": {"r²SCAN+rVV10": 4.49, "RPBE": 3.97, "PBEsol": 5.27}, "in_r²SCAN+rVV10": {"each_atom's_nearest_in_the_slab_ang": ["Ir 2.48, Ir 2.48, Ir 2.48"], "heights_over_the_clean_slab's_highest_atom_but_H_ang": [1.9], "largest_move_of_a_slab_atom_but_H_ang": 0.1, "bader_charge_e": 0.1, "atoms'_Hirshfeld_moments_muB": [0.6], "moment_of_the_cell_muB": 0.9, "work_function_eV": 4.99}}, "free_atom's_unpaired_electrons": {"r²SCAN+rVV10": 3.0, "RPBE": 3.0, "PBEsol": 3.0}, "bulk_metal_cohesive_energy_eV": {"r²SCAN+rVV10": 5.79, "RPBE": 4.99, "PBEsol": 6.68}, "clean_slab_in_r²SCAN+rVV10": {"work_function_eV": 5.57}, "other_runs": "Those of the lone adatom, the clean slab and the other references are in this pair's record of two atoms, and each smaller cluster's in its own.", "run_times": ["search for a cluster's structures on the learned potential PET-MAD-S v1.6.0 (67 atoms): 401 s on 8 vCPUs (AMD EPYC).", "search for a cluster's structures on the learned potential PET-OMat-S v1.0.0 (67 atoms): 178 s on 8 vCPUs (AMD EPYC).", "r²SCAN+rVV10 points of a first look at a cluster (first steps chosen on PET-MAD-S v1.6.0, corrected to them), in the DFT code, 4 runs (67 atoms): 180 to 682 s each on 8 vCPUs (AMD EPYC, Intel Xeon).", "r²SCAN+rVV10 points of a first look at a cluster (first steps chosen on PET-OMat-S v1.0.0, corrected to them), in the DFT code, 6 runs (67 atoms): 212 to 320 s each on 8 vCPUs (AMD EPYC, Intel Xeon).", "r²SCAN+rVV10 points that relax a cluster (first steps chosen on PET-OMat-S v1.0.0, corrected to them), in the DFT code (67 atoms): 860 s on 8 vCPUs (AMD EPYC).", "r²SCAN+rVV10 points that relax a cluster, with the search for lower states (first steps chosen on PET-OMat-S v1.0.0, corrected to them), in the DFT code (67 atoms): 902 s on 16 vCPUs (Intel Xeon).", "r²SCAN+rVV10 points that relax a cluster, with the search for lower states (first steps chosen on PET-MAD-S v1.6.0, corrected to them), in the DFT code (67 atoms): 2,279 s on 16 vCPUs (Intel Xeon).", "RPBE points that relax a cluster, with the search for lower states (first steps chosen on PET-OMat-S v1.0.0, corrected to them), in the DFT code (67 atoms): 339 s on 16 vCPUs (Intel Xeon).", "PBEsol points that relax a cluster, with the search for lower states (first steps chosen on PET-OMat-S v1.0.0, corrected to them), in the DFT code (67 atoms): 559 s on 16 vCPUs (Intel Xeon).", "r²SCAN+rVV10 single points of a cluster lifted off its slab, with the search for lower states, in the DFT code, 2 runs (3 atoms): 345 to 455 s each on 8 vCPUs (AMD EPYC).", "RPBE points that relax a cluster, with the search for lower states (first steps chosen on PET-MAD-S v1.6.0, corrected to them), in the DFT code (67 atoms): 280 s on 16 vCPUs (AMD EPYC).", "PBEsol points that relax a cluster, with the search for lower states (first steps chosen on PET-MAD-S v1.6.0, corrected to them), in the DFT code (67 atoms): 1,013 s on 16 vCPUs (Intel Xeon)."]}